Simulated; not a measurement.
{"material": "P2/c InNbO₄(010) on R-3m NaHF₂(01-12)", "family": "junctions of semiconductors and insulators", "design": {"substrate": "NaHF2", "film": "InNbO4", "fit": 1}, "method": "One abrupt interface between two stoichiometric slabs in vacuum, at 0 K, with the film strained to the substrate. Indices are on the axes of each space group's standard setting. Each crystal was relaxed beforehand in r²SCAN+rVV10 in VASP. The learned potential PET-MAD ranked its faces and endings, and with D3 chose the arrangement, and but for magnetic metals and some other magnets set the film's thinning and inner displacements and each slab's far face, which DFT holds as they are. r²SCAN+rVV10 in our DFT code (PAW, 480 eV, dipole correction) relaxed up to 6 Å on each side of the interface, and the same atoms of each slab alone, for up to three pairs of endings. The values are those of the pair with the highest work of separation less the cost of its two cuts, which is the potential's less what the bare slabs gain in DFT. Band edges are those of the unstrained bulk crystals in HSE06, plus any spin–orbit shift from r²SCAN in VASP, lined up by the atoms' potentials in each slab's middle, and followed to the interface along any field there.", "check_against_measurements": {"summary": "The valence offsets were compared with published measurements on 103 pairs, whatever face was measured, and the conduction offsets on 40, many of them derived from measured gaps. They were 0.91 and 0.93 eV off (root mean square). Half of the valence offsets were within 0.38 eV, but 19 missed by over 1 eV, and the worst by 3.9 eV. Sorted afterwards, those with a face that is said to be made neutral by a partly filled plane, or with a warning of a field, did no better than predicting no change, and those with a gap of over 6 eV were about 1.2 eV off. The work and the dipole are unchecked. About a fifth of the library was added after this comparison: most of its magnets, ordered alloys and semimetals, every crystal of over 24 atoms, and those with Pr, Nd or a noble gas.", "properties": {"valence offset": {"bar": "missed, with a mean error in a change of 0.92 eV, against a bar of 0.35 and 1.76 for predicting no change", "least_change_taken_as_resolved": "0.95 eV"}, "conduction offset": {"bar": "missed, with a mean error in a change of 0.70 eV, against a bar of 0.35 and 1.42 for predicting no change", "least_change_taken_as_resolved": "0.95 eV"}}}, "known_limit": "Our DFT code often warns that a k-mesh, which is shifted off Γ, lacks the crystal's symmetry. For 107 bulk crystals with that warning, the HSE06 gaps were within 0.1 eV of VASP's. Its effect on the slabs is untested.", "warnings": ["Nothing tests how far the two crystals would react in time, or whether this interface could be grown. Other faces, endings or oxygen contents can give very different values."], "substrate": {"formula": "NaHF2", "space_group": "R-3m", "lattice_lengths_A": [3.359, 3.359, 13.72], "face": "(01-12)", "cells_in_the_ending": 1, "outer_planes_before_relaxing": "F, NaH at 0.4 Å, F at 0.9 Å, F at 2.7 Å", "on_the_relaxed_bare_face": "each element's outermost atom lies at a depth of 0.0 Å for F, 0.4 Å for H and 0.5 Å for Na", "hse06_gap_eV": 9.41, "r2scan_rvv10_gap_without_spin_orbit_coupling_eV": 7.84, "spin_orbit_coupling_included": false, "bare_ionisation_energy_eV": 9.85, "bare_electron_affinity_eV": 0.43}, "film": {"formula": "InNbO4", "space_group": "P2/c", "lattice_lengths_A": [4.849, 5.783, 5.146], "face": "(010)", "cells_in_the_ending": 1, "outer_planes_before_relaxing": "O₂, In at 0.4 Å, Nb at 1.2 Å, O₂ at 1.6 Å", "on_the_relaxed_bare_face": "each element's outermost atom lies at a depth of 0.0 Å for O, 0.6 Å for In and 1.1 Å for Nb", "note": "The lattice lengths are the unstrained crystal's, and the bare levels the strained film's.", "hse06_gap_eV": 4.87, "r2scan_rvv10_gap_without_spin_orbit_coupling_eV": 3.82, "spin_orbit_coupling_included": true, "bare_ionisation_energy_eV": 8.04, "bare_electron_affinity_eV": 3.17}, "fit": "2 cells of InNbO₄(010) on 3 of NaHF₂(01-12), with [100] along [01-1-1], in 50.1 Å² and 180 atoms; the film is strained by +2.6% and −2.2% in the plane and −0.4% along its normal", "values": {"valence_offset_eV": 2.73, "conduction_offset_eV": -1.82, "work_of_separation_J_per_m2": 0.6, "shortest_distance_across_A": 2.2, "interface_dipole_eV": 0.92, "alignment": "straddling (type I), with the lower conduction edge in InNbO₄ and the higher valence edge in InNbO₄"}, "standard_errors": {}, "definitions": {"valence_offset_eV": "The film's valence edge less the substrate's.", "conduction_offset_eV": "The film's conduction edge less the substrate's.", "work_of_separation_J_per_m2": "The energy to part the interface into two relaxed slabs, with the film still strained.", "shortest_distance_across_A": "The shortest distance between an atom of the substrate and one of the film.", "interface_dipole_eV": "How far joining raises the film's levels against the substrate's, from where a common vacuum level puts them."}, "search": ["the learned potential PET-MAD, with D3's dispersion, relaxed 32 placings, and has a work of separation of 0.61 J/m² for this one", "NaHF₂ ends, before relaxing and in one cell of its face, in F, NaH at 0.4 Å, F at 0.9 Å, F at 2.7 Å", "InNbO₄ ends, before relaxing and in one cell of its face, in O₂, In at 0.4 Å, Nb at 1.2 Å, O₂ at 1.6 Å"], "other_endings": [], "bonding": "shortest distance across 2.20 Å (In–F, the film's atom first); contacts within 1.17 times their covalent radii and 0.7 Å of both atoms' shortest: In–F 4.0 per nm² at 2.20–2.24 Å, O–Na 6.0 per nm² at 2.36–2.66 Å", "structure": {"cell_A": [[0.0, 4.968, 0.0], [-10.077, 0.0, 0.0], [0.0, 0.0, 53.76]], "symbols": "F Na H F F Na H F F Na H F F Na H F F Na H F F Na H F F Na H F F Na H F F Na H F F Na H F F Na H F F Na H F F Na H F F Na H F F Na H F F Na H F F Na H F F Na H F F Na H F F Na H F F Na H F O O In Nb O O O O Nb In O O O O In Nb O O O O Nb In O O O O In Nb O O O O Nb In O O O O In Nb O O O O Nb In O O O O In Nb O O O O Nb In O O O O In Nb O O O O Nb In O O O O In Nb O O O O Nb In O O O O In Nb O O O O Nb In O O", "substrate_atoms": 84, "positions_from_the_learned_potential_A": [[-5.04, 1.58, 6.59], [-3.36, 2.96, 7.02], [-5.04, 0.56, 6.94], [-5.04, 4.42, 7.36], [-3.36, 2.78, 9.27], [-5.04, 4.23, 9.66], [-3.36, 1.74, 9.71], [-3.36, 0.69, 10.14], [-5.04, 3.95, 11.95], [-3.36, 0.42, 12.39], [-5.04, 2.91, 12.39], [-5.04, 1.86, 12.83], [-3.36, 0.12, 14.63], [-5.04, 1.56, 15.07], [-3.36, 4.04, 15.07], [-6.72, 3.0, 15.51], [-5.04, 1.26, 17.3], [-3.36, 2.7, 17.75], [-5.04, 0.21, 17.75], [-5.04, 4.13, 18.19], [-3.37, 2.49, 20.01], [-5.08, 3.89, 20.44], [-3.43, 1.44, 20.44], [-6.7, 0.42, 21.13], [-5.05, 3.57, 22.71], [-6.65, 0.19, 23.44], [-4.98, 2.71, 23.24], [-4.82, 1.58, 23.9], [-1.68, 1.58, 6.59], [-0.0, 2.96, 7.02], [-1.68, 0.56, 6.94], [-1.68, 4.42, 7.36], [-0.0, 2.78, 9.27], [-1.68, 4.23, 9.66], [-0.0, 1.74, 9.71], [-0.0, 0.69, 10.14], [-1.68, 3.95, 11.95], [-0.0, 0.42, 12.39], [-1.68, 2.91, 12.39], [-1.68, 1.86, 12.83], [-0.0, 0.12, 14.63], [-1.68, 1.56, 15.07], [-0.0, 4.04, 15.07], [-3.36, 3.0, 15.51], [-1.68, 1.26, 17.3], [-0.0, 2.7, 17.75], [-1.68, 0.21, 17.75], [-1.68, 4.13, 18.19], [-10.07, 2.48, 20.05], [-1.7, 3.99, 20.43], [-10.04, 1.43, 20.48], [-3.51, 0.4, 20.86], [-1.81, 3.71, 22.62], [-3.32, 0.17, 23.15], [-1.72, 2.53, 22.74], [-1.66, 1.47, 22.76], [-8.4, 1.58, 6.59], [-6.72, 2.96, 7.02], [-8.4, 0.56, 6.94], [-8.4, 4.42, 7.36], [-6.72, 2.78, 9.27], [-8.4, 4.23, 9.66], [-6.72, 1.74, 9.71], [-6.72, 0.69, 10.14], [-8.4, 3.95, 11.95], [-6.72, 0.42, 12.39], [-8.4, 2.91, 12.39], [-8.4, 1.86, 12.83], [-6.72, 0.12, 14.63], [-8.4, 1.56, 15.07], [-6.72, 4.04, 15.07], [-10.08, 3.0, 15.51], [-8.4, 1.26, 17.3], [-6.72, 2.7, 17.75], [-8.4, 0.21, 17.75], [-8.4, 4.13, 18.19], [-6.73, 2.41, 20.04], [-8.36, 3.91, 20.46], [-6.71, 1.41, 20.59], [-9.98, 0.37, 20.87], [-8.34, 3.73, 22.78], [-0.14, 4.96, 23.19], [-8.68, 2.83, 23.23], [-9.09, 1.84, 23.79], [-8.16, 3.44, 47.17], [-0.02, 0.85, 47.17], [-6.61, 2.14, 46.59], [-9.13, 4.62, 46.1], [-5.61, 3.55, 45.51], [-7.61, 0.73, 45.51], [-0.02, 0.73, 44.4], [-8.16, 3.56, 44.39], [-6.61, 4.62, 43.86], [-9.13, 2.14, 43.17], [-7.39, 0.94, 42.74], [-5.83, 3.34, 42.74], [-8.35, 3.34, 41.42], [-9.91, 0.95, 41.42], [-6.61, 2.14, 41.02], [-9.13, 4.62, 40.28], [-5.66, 3.56, 39.78], [-7.56, 0.72, 39.78], [-10.08, 0.72, 38.65], [-8.19, 3.56, 38.64], [-6.61, 4.62, 38.15], [-9.13, 2.14, 37.41], [-7.39, 0.95, 37.01], [-5.83, 3.34, 37.01], [-8.35, 3.34, 35.66], [-9.91, 0.95, 35.66], [-6.61, 2.14, 35.26], [-9.13, 4.62, 34.52], [-5.66, 3.56, 34.02], [-7.56, 0.72, 34.02], [-10.08, 0.72, 32.89], [-8.19, 3.56, 32.88], [-6.61, 4.62, 32.39], [-9.13, 2.14, 31.65], [-7.39, 0.95, 31.25], [-5.83, 3.34, 31.25], [-8.36, 3.34, 29.91], [-9.92, 0.94, 29.92], [-6.61, 2.14, 29.52], [-9.15, 4.62, 28.78], [-5.65, 3.55, 28.3], [-7.58, 0.72, 28.32], [-0.03, 0.78, 27.12], [-8.17, 3.54, 27.13], [-6.6, 4.64, 26.67], [-9.13, 2.16, 25.96], [-7.46, 0.87, 25.54], [-5.67, 3.56, 25.48], [-3.12, 3.44, 47.17], [-5.06, 0.85, 47.17], [-1.57, 2.14, 46.59], [-4.09, 4.62, 46.1], [-0.57, 3.55, 45.51], [-2.57, 0.73, 45.51], [-5.06, 0.73, 44.4], [-3.12, 3.56, 44.39], [-1.57, 4.62, 43.86], [-4.09, 2.14, 43.17], [-2.35, 0.94, 42.74], [-0.79, 3.34, 42.74], [-3.31, 3.34, 41.42], [-4.87, 0.95, 41.42], [-1.57, 2.14, 41.02], [-4.09, 4.62, 40.28], [-0.63, 3.56, 39.78], [-2.52, 0.72, 39.78], [-5.04, 0.72, 38.65], [-3.15, 3.56, 38.64], [-1.57, 4.62, 38.15], [-4.09, 2.14, 37.41], [-2.35, 0.95, 37.01], [-0.79, 3.34, 37.01], [-3.31, 3.34, 35.66], [-4.87, 0.95, 35.66], [-1.57, 2.14, 35.26], [-4.09, 4.62, 34.52], [-0.63, 3.56, 34.02], [-2.52, 0.72, 34.02], [-5.04, 0.72, 32.89], [-3.15, 3.56, 32.88], [-1.57, 4.62, 32.39], [-4.09, 2.14, 31.65], [-2.35, 0.95, 31.25], [-0.79, 3.34, 31.25], [-3.31, 3.33, 29.91], [-4.86, 0.93, 29.94], [-1.57, 2.14, 29.5], [-4.08, 4.63, 28.79], [-0.63, 3.57, 28.26], [-2.52, 0.71, 28.28], [-5.06, 0.78, 27.2], [-3.13, 3.53, 27.1], [-1.59, 4.64, 26.58], [-4.16, 2.13, 25.97], [-2.54, 0.83, 25.47], [-0.58, 3.56, 25.43]], "relaxed_positions_A": [[-5.04, 1.58, 6.59], [-3.36, 2.96, 7.02], [-5.04, 0.56, 6.94], [-5.04, 4.42, 7.36], [-3.36, 2.78, 9.27], [-5.04, 4.23, 9.66], [-3.36, 1.74, 9.71], [-3.36, 0.69, 10.14], [-5.04, 3.95, 11.95], [-3.36, 0.42, 12.39], [-5.04, 2.91, 12.39], [-5.04, 1.86, 12.83], [-3.36, 0.12, 14.63], [-5.04, 1.56, 15.07], [-3.36, 4.04, 15.07], [-6.72, 3.0, 15.51], [-5.04, 1.26, 17.3], [-3.36, 2.7, 17.75], [-5.04, 0.21, 17.75], [-5.04, 4.13, 18.19], [-3.37, 2.48, 20.0], [-5.07, 3.88, 20.43], [-3.43, 1.43, 20.45], [-6.7, 0.41, 21.12], [-5.05, 3.57, 22.7], [-6.66, 0.19, 23.43], [-4.98, 2.71, 23.24], [-4.83, 1.57, 23.89], [-1.68, 1.58, 6.59], [-0.0, 2.96, 7.02], [-1.68, 0.56, 6.94], [-1.68, 4.42, 7.36], [-0.0, 2.78, 9.27], [-1.68, 4.23, 9.66], [-0.0, 1.74, 9.71], [-0.0, 0.69, 10.14], [-1.68, 3.95, 11.95], [0.0, 0.42, 12.39], [-1.68, 2.91, 12.39], [-1.68, 1.86, 12.83], [0.0, 0.12, 14.63], [-1.68, 1.56, 15.07], [0.0, 4.04, 15.07], [-3.36, 3.0, 15.51], [-1.68, 1.26, 17.3], [0.0, 2.7, 17.75], [-1.68, 0.21, 17.75], [-1.68, 4.13, 18.19], [-10.07, 2.48, 20.05], [-1.7, 3.98, 20.43], [-10.04, 1.42, 20.48], [-3.51, 0.39, 20.86], [-1.81, 3.7, 22.62], [-3.33, 0.15, 23.16], [-1.72, 2.51, 22.73], [-1.68, 1.46, 22.75], [-8.4, 1.58, 6.59], [-6.72, 2.96, 7.02], [-8.4, 0.56, 6.94], [-8.4, 4.42, 7.36], [-6.72, 2.78, 9.27], [-8.4, 4.23, 9.66], [-6.72, 1.74, 9.71], [-6.72, 0.69, 10.14], [-8.4, 3.95, 11.95], [-6.72, 0.42, 12.39], [-8.4, 2.91, 12.39], [-8.4, 1.86, 12.83], [-6.72, 0.12, 14.63], [-8.4, 1.56, 15.07], [-6.72, 4.04, 15.07], [-10.08, 3.0, 15.51], [-8.4, 1.26, 17.3], [-6.72, 2.7, 17.75], [-8.4, 0.21, 17.75], [-8.4, 4.13, 18.19], [-6.73, 2.41, 20.04], [-8.37, 3.9, 20.46], [-6.71, 1.4, 20.58], [-9.98, 0.36, 20.87], [-8.34, 3.73, 22.79], [-0.15, 4.96, 23.2], [-8.69, 2.83, 23.22], [-9.1, 1.83, 23.78], [-8.15, 3.43, 47.18], [-0.01, 0.84, 47.18], [-6.6, 2.14, 46.59], [-9.12, 4.62, 46.11], [-5.61, 3.54, 45.52], [-7.6, 0.73, 45.51], [-0.02, 0.73, 44.4], [-8.15, 3.55, 44.39], [-6.6, 4.62, 43.87], [-9.12, 2.14, 43.17], [-7.38, 0.94, 42.74], [-5.82, 3.34, 42.74], [-8.34, 3.33, 41.42], [-9.9, 0.95, 41.42], [-6.61, 2.14, 41.02], [-9.12, 4.62, 40.28], [-5.66, 3.56, 39.78], [-7.55, 0.72, 39.78], [-10.07, 0.72, 38.65], [-8.18, 3.56, 38.64], [-6.61, 4.62, 38.15], [-9.13, 2.14, 37.41], [-7.38, 0.95, 37.01], [-5.82, 3.33, 37.01], [-8.34, 3.33, 35.66], [-9.9, 0.95, 35.67], [-6.61, 2.14, 35.26], [-9.12, 4.62, 34.52], [-5.66, 3.56, 34.03], [-7.55, 0.72, 34.02], [-10.07, 0.72, 32.89], [-8.18, 3.56, 32.88], [-6.61, 4.62, 32.39], [-9.13, 2.14, 31.65], [-7.38, 0.95, 31.25], [-5.82, 3.33, 31.25], [-8.36, 3.34, 29.92], [-9.91, 0.93, 29.93], [-6.6, 2.14, 29.52], [-9.14, 4.62, 28.78], [-5.64, 3.55, 28.29], [-7.57, 0.72, 28.31], [-0.04, 0.78, 27.13], [-8.16, 3.54, 27.13], [-6.6, 4.64, 26.67], [-9.13, 2.15, 25.96], [-7.45, 0.87, 25.54], [-5.66, 3.57, 25.47], [-3.11, 3.43, 47.18], [-5.05, 0.84, 47.18], [-1.56, 2.14, 46.59], [-4.08, 4.62, 46.11], [-0.57, 3.54, 45.52], [-2.56, 0.73, 45.51], [-5.05, 0.73, 44.4], [-3.12, 3.55, 44.39], [-1.57, 4.62, 43.87], [-4.09, 2.14, 43.17], [-2.35, 0.94, 42.74], [-0.78, 3.34, 42.74], [-3.3, 3.33, 41.42], [-4.86, 0.95, 41.42], [-1.57, 2.14, 41.02], [-4.09, 4.62, 40.28], [-0.62, 3.56, 39.78], [-2.51, 0.72, 39.78], [-5.03, 0.72, 38.65], [-3.14, 3.56, 38.64], [-1.57, 4.62, 38.15], [-4.09, 2.14, 37.41], [-2.34, 0.95, 37.01], [-0.78, 3.33, 37.01], [-3.3, 3.33, 35.66], [-4.86, 0.95, 35.67], [-1.57, 2.14, 35.26], [-4.09, 4.62, 34.52], [-0.62, 3.56, 34.03], [-2.51, 0.72, 34.02], [-5.03, 0.72, 32.89], [-3.14, 3.56, 32.88], [-1.57, 4.62, 32.39], [-4.09, 2.14, 31.65], [-2.34, 0.95, 31.25], [-0.78, 3.33, 31.25], [-3.3, 3.33, 29.92], [-4.86, 0.92, 29.94], [-1.56, 2.14, 29.5], [-4.07, 4.63, 28.79], [-0.62, 3.56, 28.25], [-2.51, 0.71, 28.28], [-5.06, 0.78, 27.21], [-3.12, 3.52, 27.1], [-1.58, 4.64, 26.57], [-4.16, 2.13, 25.96], [-2.54, 0.82, 25.46], [-0.58, 3.57, 25.43]], "largest_force_eV_per_A": 0.014}, "run_times": ["structure search with the learned potential PET-MAD and D3 (180 atoms): 542 s on 16 vCPUs (AMD EPYC).", "r²SCAN+rVV10 potentials and edges of a bulk crystal in our DFT code, 2 runs (4 to 12 atoms): 4 to 7 s each on 16 vCPUs (AMD EPYC).", "HSE06 band edges of a bulk crystal in our DFT code, 2 runs (4 to 12 atoms): 9 to 10 s each on 16 vCPUs (AMD EPYC, Intel Xeon).", "r²SCAN+rVV10 relaxation of a slab in our DFT code, 3 runs (84 to 180 atoms): 62 to 233 s each on 16 vCPUs (Intel Xeon).", "r²SCAN+rVV10 single point of a slab in our DFT code, 3 runs (84 to 180 atoms): 19 to 126 s each on 16 vCPUs (Intel Xeon)."]}